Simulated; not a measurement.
{"title": "The binding of C–C pairs in RuAl", "host": {"structure": "CsCl type", "space_group": "Pm-3m (221)", "sites_in_the_supercell": 108, "its_shortest_side_Å": 12.7}, "method": "Plane-wave PAW DFT in VASP 6.6.1, at 0 K and with no zero-point energy, in one periodic supercell of the ideal crystal. The learned potential PET-MAD proposed starts, and r²SCAN relaxed them. PBEsol and RPBE are single points on those structures, scaled to each one's own volume, and might themselves prefer others. All three share r²SCAN's corrections for a denser k-mesh and for elastic images. Relaxations were at a fixed lattice, at 420 eV on a 2×2×2 Γ-centred mesh. The pairs' began shaken, and any symmetry that they nearly ended with was then made exact. The guests' values are from final single points at 500 eV, on a 4×4×4 Γ-centred mesh, with Gaussian smearing of 0.2 eV extrapolated to none. The denser mesh is 5×5×5 Γ-centred, with r²SCAN's density held, so VASP warns of its stress and forces, which aren't used. The potential relaxed 39 placings of the pair, and r²SCAN 4 of those: the nearest few, and the potential's lowest. So a lower form, or a bound one further apart, can have been missed. Sites are compared without the correction for images, in the limit where the host is rich in Ru, and another composition can favour another site. No run with a guest had spin.", "definitions": "A binding energy is the total energy of the two lone guests' cells, less that of the pair's cell and the perfect one, so it's positive where they attract. It's corrected for each cell's elastic energy with its periodic images, by point dipoles in an anisotropic continuum, from r²SCAN's stresses and stiffness in all three methods. Each guest is on the site that r²SCAN found lowest for it alone, of those listed as tried, and may shift in a pair. Only the lowest place of each sort is given, and another, such as a second kind of void, can lie within 0.03 eV. The host lacks only the atoms that the guests replace. No further vacancy, antisite or third guest takes part, and nothing precipitates, though any of those may lie far lower. Spins are collinear, with no spin–orbit coupling. A relaxation volume is that by which the free crystal would swell, and a moment is that in the atom's own sphere. A guest's neighbours are the host's atoms up to 0.35 Å beyond its nearest. A lone guest's offset of under 0.1 Å from its site may only be left from a shaken start.", "lab_check": "Pairs in compounds haven't been checked against measurements.", "known_errors": "The cell's size is probably the largest error. Going from 108 to 256 atoms moved r²SCAN's binding energy of the closest pair by 0.004 eV (2%) for Al–Al in Cu and 0.005 (10%) for Cu–Cu in Al, but by 0.08 (48%) for Ti–O in Al, whose greatest fell by 0.06 (60%). So one of under about 0.1 eV may be the cell's, even where the methods agree. Relaxing at the coarser settings can leave 0.02 eV, which is 20% of a weak binding of 0.1 eV. In five cases, denser meshes moved r²SCAN's by up to 0.024 eV (at most 14% of a case's largest), and the other two methods', with the shared correction, by up to 0.04 (at most 42%). In two, a higher cutoff with harder datasets moved them by up to 0.008 eV (5%). Those tests moved a lone guest's relaxation volume by up to 1.3 Å³ (20%). A harder search with the same potential, from another seed, found no lower pair in 6 of 6 cases. All these tests were in Al or Cu, but for one of the self-consistent mesh in Mo. Halving the smearing moves a binding energy by 0.005 eV on average (5% of a weak one), and by up to 0.025. No second code has repeated these values.", "host's_volume_per_atom_Å³": {"r²SCAN": 13.27, "PBEsol": 13.19, "RPBE": 13.78}, "lone_guests_in_r²SCAN": {"C": {"site": "between the sites", "other_sites_tried_eV_above_it": {"off-centre in a vacancy of Al": 1.33, "off-centre in a vacancy of Ru": 1.78}, "neighbours_Å": "2 Al at 1.93, 4 Ru at 2.02", "Bader_charge": -1.53, "relaxation_volume_Å³": 8.6, "principal_elastic_dipoles_eV": [8.6, 8.6, 18.6]}}, "pairs": [{"distance_Å": 1.51, "binding_energy_eV": {"r²SCAN": -0.384, "PBEsol": -0.336, "RPBE": -0.395}, "of_which_the_corrections_eV": {"for_images": 0.029, "to_the_densest_mesh": -0.005}, "r²SCAN": {"shared_neighbours": 3, "change_in_relaxation_volume_Å³": -2.4, "host's_largest_move_Å": 0.77, "first C": {"neighbours_Å": "1 Al at 1.91, 1 Al at 2.01, 2 Ru at 2.08, 2 Ru at 2.16", "Bader_charge": -1.17}, "second C": {"neighbours_Å": "1 Al at 1.91, 1 Al at 2.01, 2 Ru at 2.08, 2 Ru at 2.16", "Bader_charge": -1.17}}}, {"distance_Å": 3.06, "binding_energy_eV": {"r²SCAN": -0.213, "PBEsol": -0.224, "RPBE": -0.196}, "of_which_the_corrections_eV": {"for_images": 0.069, "to_the_densest_mesh": -0.018}, "r²SCAN": {"shared_neighbours": 2, "change_in_relaxation_volume_Å³": 0.3, "host's_largest_move_Å": 0.44, "first C": {"neighbours_Å": "2 Al at 1.93, 2 Ru at 1.98, 2 Ru at 2.08", "Bader_charge": -1.52}, "second C": {"neighbours_Å": "2 Al at 1.93, 2 Ru at 1.98, 2 Ru at 2.08", "Bader_charge": -1.52}}}, {"distance_Å": 3.64, "binding_energy_eV": {"r²SCAN": -0.142, "PBEsol": -0.143, "RPBE": -0.132}, "of_which_the_corrections_eV": {"for_images": 0.041, "to_the_densest_mesh": -0.018}, "r²SCAN": {"shared_neighbours": 1, "change_in_relaxation_volume_Å³": 0.0, "host's_largest_move_Å": 0.44, "first C": {"neighbours_Å": "2 Al at 1.92, 1 Ru at 2.00, 1 Ru at 2.01, 1 Ru at 2.04, 1 Ru at 2.07", "Bader_charge": -1.54}, "second C": {"neighbours_Å": "2 Al at 1.92, 1 Ru at 2.00, 1 Ru at 2.01, 1 Ru at 2.04, 1 Ru at 2.07", "Bader_charge": -1.54}}}, {"distance_Å": 5.24, "binding_energy_eV": {"r²SCAN": -0.052, "PBEsol": -0.045, "RPBE": -0.039}, "of_which_the_corrections_eV": {"for_images": 0.05, "to_the_densest_mesh": -0.023}, "r²SCAN": {"shared_neighbours": 0, "change_in_relaxation_volume_Å³": 0.2, "host's_largest_move_Å": 0.44, "first C": {"neighbours_Å": "1 Al at 1.92, 1 Al at 1.93, 1 Ru at 2.00, 2 Ru at 2.02, 1 Ru at 2.04", "Bader_charge": -1.53}, "second C": {"neighbours_Å": "1 Al at 1.92, 1 Al at 1.93, 1 Ru at 2.00, 2 Ru at 2.02, 1 Ru at 2.04", "Bader_charge": -1.53}}}], "greatest_binding_energy_of_these_eV": {"r²SCAN": -0.052, "PBEsol": -0.045, "RPBE": -0.039}, "the_methods'_agreement": {"the_closest_form": "repels in r²SCAN, PBEsol and RPBE", "each_method's_lowest_form": "repels in r²SCAN, PBEsol and RPBE", "methods_that_prefer_another_form_than_r²SCAN's_by_over_0.02_eV": "none"}, "atoms_near_r²SCAN's_lowest_pair_Å": "C 0.00 0.00 0.00; C -3.04 -3.00 -3.04; Al -0.03 -1.92 -0.03; Al -3.01 -1.07 -3.01; Al -3.01 -4.92 -3.01; Al -0.03 1.93 -0.03; Ru 1.41 -0.02 1.41; Ru -4.45 -2.98 -4.45; Ru -1.45 -0.01 1.40; Ru 1.40 -0.01 -1.45; Ru -4.44 -2.98 -1.59; Ru -1.59 -2.98 -4.44; Ru -1.59 -3.05 -1.59; Ru -1.44 0.05 -1.44; Al -0.01 1.50 2.94; Al 2.94 1.50 -0.01; Al -3.03 -4.50 -5.98; Al -5.98 -4.50 -3.03; Al -0.03 -1.55 2.96; Al 2.96 -1.55 -0.03; Al -6.00 -1.44 -3.01; Al -3.01 -1.44 -6.00; Al -3.02 -1.50 -0.02; Al -0.02 -1.50 -3.02; Al -0.02 -4.53 -3.02; Al -3.02 1.54 -0.02; Al -3.02 -4.53 -0.02; Al -0.02 1.54 -3.02", "run_times": ["a reference's energy against its size, by r²SCAN in VASP, 3 runs (2 to 4 atoms): 88 to 187 s each on 32 vCPUs (AMD EPYC).", "a reference's energy against its size, by PBEsol in VASP (2 atoms): 73 s on 32 vCPUs (AMD EPYC).", "a reference's energy against its size, by RPBE in VASP (2 atoms): 58 s on 32 vCPUs (Intel Xeon).", "a relaxation by r²SCAN at the quick settings, in VASP, 12 runs (108 to 110 atoms): 2,196 to 6,260 s each on 32 vCPUs (AMD EPYC, Intel Xeon).", "the strained host, for its stiffness, by r²SCAN in VASP, 6 runs (2 atoms): 704 to 907 s each on 32 vCPUs (AMD EPYC, Intel Xeon).", "tests of the perfect cell for a distortion and a moment, by r²SCAN in VASP (108 atoms): 12,940 s on 32 vCPUs (AMD EPYC).", "a single point by r²SCAN at the final settings, and on a denser mesh with its density held, in VASP, 8 runs (108 to 110 atoms): 2,471 to 10,130 s each on 32 vCPUs (AMD EPYC, Intel Xeon).", "a search with the learned potential PET-MAD, 7 runs: 26 to 171 s each on 8 vCPUs (AMD EPYC, Intel Xeon).", "a single point by PBEsol at the final settings, in VASP, 6 runs (108 to 110 atoms): 596 to 4,536 s each on 32 vCPUs (AMD EPYC, Intel Xeon).", "a single point by RPBE at the final settings, in VASP, 6 runs (108 to 110 atoms): 871 to 4,152 s each on 32 vCPUs (AMD EPYC, Intel Xeon)."]}